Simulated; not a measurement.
{"material": "Fm-3m NaF(100) on P2₁ HfZrO₄(001) [ferroelectric hafnia (100)]", "family": "junctions of semiconductors and insulators", "design": {"substrate": "HfZrO4 P2_1", "film": "NaF", "fit": 1}, "method": "One abrupt interface between two stoichiometric slabs in vacuum, at 0 K, with the film strained to the substrate. Indices are on the axes of each space group's standard setting. Each crystal was relaxed beforehand in r²SCAN+rVV10 in VASP. The learned potential PET-MAD ranked its faces and endings, and with D3 chose the arrangement, and but for magnetic metals and some other magnets set the film's thinning and inner displacements and each slab's far face, which DFT holds as they are. r²SCAN+rVV10 in our DFT code (PAW, 480 eV, dipole correction) relaxed up to 6 Å on each side of the interface, and the same atoms of each slab alone, for up to three pairs of endings. The values are those of the pair with the highest work of separation less the cost of its two cuts, which is the potential's less what the bare slabs gain in DFT. Band edges are those of the unstrained bulk crystals in HSE06, plus any spin–orbit shift from r²SCAN in VASP, lined up by the atoms' potentials in each slab's middle, and followed to the interface along any field there.", "check_against_measurements": {"summary": "The valence offsets were compared with published measurements on 103 pairs, whatever face was measured, and the conduction offsets on 40, many of them derived from measured gaps. They were 0.91 and 0.93 eV off (root mean square). Half of the valence offsets were within 0.38 eV, but 19 missed by over 1 eV, and the worst by 3.9 eV. Sorted afterwards, those with a face that is said to be made neutral by a partly filled plane, or with a warning of a field, did no better than predicting no change, and those with a gap of over 6 eV were about 1.2 eV off. The work and the dipole are unchecked. About a fifth of the library was added after this comparison: most of its magnets, ordered alloys and semimetals, every crystal of over 24 atoms, and those with Pr, Nd or a noble gas.", "properties": {"valence offset": {"bar": "missed, with a mean error in a change of 0.92 eV, against a bar of 0.35 and 1.76 for predicting no change", "least_change_taken_as_resolved": "0.95 eV"}, "conduction offset": {"bar": "missed, with a mean error in a change of 0.70 eV, against a bar of 0.35 and 1.42 for predicting no change", "least_change_taken_as_resolved": "0.95 eV"}}}, "known_limit": "Our DFT code often warns that a k-mesh, which is shifted off Γ, lacks the crystal's symmetry. For 107 bulk crystals with that warning, the HSE06 gaps were within 0.1 eV of VASP's. Its effect on the slabs is untested.", "warnings": ["Under this face, HfZrO₄'s ordered cell has planes with unlike shares of Hf and Zr, where a random alloy's are alike. So its bare levels and the values belong to this ordering and ending, and needn't be the alloy's.", "HfZrO₄ is a small ordered cell, which stands for a crystal whose mixed atoms are usually disordered. Its gap and band edges may differ from a random one's by a few tenths of an eV.", "Nothing tests how far the two crystals would react in time, or whether this interface could be grown. Other faces, endings or oxygen contents can give very different values."], "caution": "Some of these results are doubtful; see the notes after them.", "substrate": {"formula": "HfZrO4", "space_group": "P2_1", "lattice_lengths_A": [5.039, 5.06, 5.247], "face": "(001)", "cells_in_the_ending": 1, "outer_planes_before_relaxing": "O, O at 0.5 Å, Zr at 1.1 Å, Zr at 1.4 Å (the cut goes through a plane of O₂, and leaves it partly filled, with O)", "on_the_relaxed_bare_face": "each element's outermost atom lies at a depth of 0.0 Å for O, 0.9 Å for Zr and 3.5 Å for Hf", "hse06_gap_eV": 5.72, "r2scan_rvv10_gap_without_spin_orbit_coupling_eV": 4.6, "spin_orbit_coupling_included": true, "bare_ionisation_energy_eV": 8.52, "bare_electron_affinity_eV": 2.8}, "film": {"formula": "NaF", "space_group": "Fm-3m", "lattice_lengths_A": [4.546, 4.546, 4.546], "face": "(100)", "cells_in_the_ending": 1, "outer_planes_before_relaxing": "NaF, NaF at 2.3 Å", "on_the_relaxed_bare_face": "each element's outermost atom lies at a depth of 0.0 Å for F and 0.0 Å for Na", "note": "The lattice lengths are the unstrained crystal's, and the bare levels the strained film's.", "hse06_gap_eV": 8.84, "r2scan_rvv10_gap_without_spin_orbit_coupling_eV": 7.39, "spin_orbit_coupling_included": false, "bare_ionisation_energy_eV": 8.33, "bare_electron_affinity_eV": -0.51}, "fit": "5 cells of NaF(100) on 2 of HfZrO₄(001), with [01-3] along [110], in 51.0 Å² and 176 atoms; the film is strained by −0.4% and −0.9% in the plane and +0.5% along its normal", "values": {"valence_offset_eV": -2.44, "conduction_offset_eV": 0.68, "work_of_separation_J_per_m2": 0.83, "shortest_distance_across_A": 2.17, "interface_dipole_eV": -2.63, "alignment": "straddling (type I), with the lower conduction edge in HfZrO₄ and the higher valence edge in HfZrO₄"}, "standard_errors": {}, "definitions": {"valence_offset_eV": "The film's valence edge less the substrate's.", "conduction_offset_eV": "The film's conduction edge less the substrate's.", "work_of_separation_J_per_m2": "The energy to part the interface into two relaxed slabs, with the film still strained.", "shortest_distance_across_A": "The shortest distance between an atom of the substrate and one of the film.", "interface_dipole_eV": "How far joining raises the film's levels against the substrate's, from where a common vacuum level puts them."}, "search": ["the learned potential PET-MAD, with D3's dispersion, relaxed 32 placings of 2 pairs of endings, and has a work of separation of 0.93 J/m² for this one", "HfZrO₄ ends, before relaxing and in one cell of its face, in O, O at 0.5 Å, Zr at 1.1 Å, Zr at 1.4 Å (the cut goes through a plane of O₂, and leaves it partly filled, with O)", "NaF ends, before relaxing and in one cell of its face, in NaF, NaF at 2.3 Å", "HfZrO₄'s indices are on its ordered cell's axes, and its (001) is the (100) face of its parent ferroelectric hafnia"], "other_endings": ["in the same DFT with HfZrO₄ ending in O, O at 0.5 Å, Hf at 1.0 Å, Hf at 1.4 Å (the cut goes through a plane of O₂, and leaves it partly filled, with O), which ranks 0.12 J/m² behind: valence offset −1.59 eV, conduction offset +1.53 eV, dipole −1.99 eV and work of separation 0.72 J/m², with a bare ionisation energy of 8.73 eV for HfZrO₄ and F–Hf nearest across (its joined cell's furthest atom, of O, moved 1.32 Å; less sure, for a rearranged joined cell)"], "bonding": "shortest distance across 2.17 Å (F–Zr, the film's atom first); contacts within 1.17 times their covalent radii and 0.7 Å of both atoms' shortest: F–Zr 3.9 per nm² at 2.17–2.58 Å, Na–O 9.8 per nm² at 2.21–2.65 Å", "structure": {"cell_A": [[5.039, 5.06, 0.0], [-5.039, 5.06, 0.0], [0.0, 0.0, 51.84]], "symbols": "O O Hf Hf O O O O Zr Zr O O O O Hf Hf O O O O Zr Zr O O O O Hf Hf O O O O Zr Zr O O O O Hf Hf O O O O Zr Zr O O O O Hf Hf O O O O Zr Zr O O O O Hf Hf O O O O Zr Zr O O O O Hf Hf O O O O Zr Zr O O O O Hf Hf O O O O Zr Zr O O Na F Na F Na F Na F Na F Na F Na F Na F Na F Na F Na F Na F Na F Na F Na F Na F Na F Na F Na F Na F Na F Na F Na F Na F Na F Na F Na F Na F Na F Na F Na F Na F Na F Na F Na F Na F Na F Na F Na F Na F", "substrate_atoms": 96, "positions_from_the_learned_potential_A": [[0.01, 6.28, 6.62], [2.49, 3.9, 6.81], [1.21, 2.5, 7.55], [3.81, 5.09, 7.73], [-2.33, 6.63, 8.42], [0.1, 3.77, 8.66], [0.1, 1.25, 9.21], [2.78, 4.21, 9.55], [-1.21, 7.57, 10.16], [1.19, 5.07, 10.45], [-2.87, 6.83, 11.04], [-0.18, 8.85, 11.48], [-0.2, 6.32, 11.78], [2.17, 4.34, 12.26], [1.16, 2.52, 12.78], [3.87, 5.05, 13.12], [-2.18, 6.87, 13.64], [0.2, 3.78, 14.16], [0.19, 1.25, 14.33], [2.89, 4.36, 14.88], [-1.18, 7.57, 15.41], [1.18, 5.04, 15.74], [-2.9, 6.89, 16.27], [-0.2, 8.84, 16.81], [-0.21, 6.31, 16.98], [2.17, 4.34, 17.51], [1.16, 2.52, 18.03], [3.87, 5.05, 18.36], [-2.18, 6.87, 18.89], [0.2, 3.78, 19.41], [0.19, 1.25, 19.58], [2.9, 4.36, 20.12], [-1.18, 7.57, 20.65], [1.18, 5.04, 20.98], [-2.9, 6.89, 21.51], [-0.17, 8.84, 22.03], [-0.24, 6.33, 22.26], [2.21, 4.34, 22.81], [1.1, 2.54, 23.23], [3.9, 5.07, 23.68], [-2.37, 6.78, 24.29], [0.16, 3.86, 24.56], [0.19, 1.34, 24.81], [2.97, 4.65, 25.6], [0.14, 8.09, 26.47], [1.19, 4.93, 26.16], [-1.52, 7.11, 27.01], [-4.31, 4.85, 27.09], [0.01, 1.22, 6.62], [-2.55, 3.9, 6.81], [1.21, 7.56, 7.55], [-1.23, 5.09, 7.73], [2.71, 6.63, 8.42], [0.1, 8.83, 8.66], [0.1, 6.31, 9.21], [-2.26, 4.21, 9.55], [-1.21, 2.51, 10.16], [-3.85, 5.07, 10.45], [2.17, 6.83, 11.04], [-0.18, 3.79, 11.48], [-0.2, 1.26, 11.78], [-2.87, 4.34, 12.26], [1.16, 7.58, 12.78], [-1.17, 5.05, 13.12], [2.86, 6.87, 13.64], [0.2, 8.84, 14.16], [0.19, 6.31, 14.33], [-2.15, 4.36, 14.88], [-1.18, 2.51, 15.41], [-3.86, 5.04, 15.74], [2.14, 6.89, 16.27], [-0.2, 3.78, 16.81], [-0.21, 1.25, 16.98], [-2.87, 4.34, 17.51], [1.16, 7.58, 18.03], [-1.17, 5.05, 18.36], [2.86, 6.87, 18.89], [0.2, 8.84, 19.41], [0.19, 6.31, 19.58], [-2.14, 4.36, 20.12], [-1.18, 2.51, 20.65], [-3.86, 5.04, 20.98], [2.14, 6.89, 21.51], [-0.17, 3.79, 22.01], [-0.23, 1.24, 22.21], [-2.84, 4.35, 22.78], [1.15, 7.59, 23.26], [-1.21, 5.16, 23.68], [2.91, 6.98, 24.11], [0.16, 8.82, 24.57], [0.33, 6.33, 24.89], [-1.98, 4.51, 25.63], [-1.28, 2.6, 25.83], [-3.2, 6.25, 26.2], [1.94, 7.05, 26.78], [0.55, 2.89, 26.85], [-1.98, 3.83, 45.18], [-0.97, 5.86, 45.22], [2.05, 6.87, 42.9], [-1.99, 3.84, 42.9], [-1.98, 3.83, 40.6], [-4.0, 4.85, 40.6], [-0.97, 5.86, 38.32], [-1.98, 3.83, 38.32], [-1.98, 3.83, 36.04], [0.04, 2.82, 36.04], [-0.97, 5.86, 33.75], [-1.97, 3.84, 33.72], [-1.96, 3.84, 31.44], [-0.91, 5.87, 31.37], [-1.05, 5.92, 29.03], [-1.88, 3.87, 29.16], [0.04, 7.88, 45.18], [-4.0, 4.84, 45.22], [-0.98, 5.86, 42.9], [0.03, 7.89, 42.9], [0.04, 7.88, 40.6], [3.06, 3.83, 40.6], [-4.0, 4.85, 38.32], [0.04, 7.88, 38.32], [0.04, 7.88, 36.04], [2.05, 6.87, 36.04], [-4.0, 4.84, 33.77], [0.03, 7.88, 33.72], [0.02, 7.9, 31.42], [-3.99, 4.83, 31.5], [-4.0, 4.87, 29.27], [0.12, 7.9, 28.94], [4.07, 5.86, 45.18], [0.04, 2.82, 45.22], [3.05, 3.84, 42.9], [4.06, 5.86, 42.9], [4.07, 5.86, 40.6], [2.05, 6.87, 40.6], [0.04, 2.82, 38.32], [4.07, 5.86, 38.32], [4.07, 5.86, 36.04], [-4.0, 4.85, 36.04], [0.04, 2.82, 33.76], [4.06, 5.86, 33.73], [4.07, 5.87, 31.47], [0.06, 2.86, 31.44], [0.03, 2.73, 29.12], [3.99, 5.81, 29.26], [1.04, 4.84, 45.18], [2.05, 6.87, 45.22], [0.03, 2.83, 42.9], [1.04, 4.85, 42.9], [1.04, 4.85, 40.6], [-0.97, 5.86, 40.6], [2.05, 6.87, 38.32], [1.04, 4.85, 38.32], [1.04, 4.85, 36.04], [3.06, 3.83, 36.04], [2.05, 6.89, 33.74], [1.05, 4.85, 33.75], [1.06, 4.85, 31.53], [2.02, 6.87, 31.39], [2.14, 6.95, 29.09], [1.07, 5.01, 28.33], [-2.99, 6.87, 45.18], [3.06, 3.83, 45.22], [-4.0, 4.85, 42.9], [-2.99, 6.87, 42.9], [-2.99, 6.87, 40.6], [0.04, 2.82, 40.6], [3.06, 3.83, 38.32], [-2.99, 6.87, 38.32], [-2.99, 6.87, 36.04], [-0.97, 5.86, 36.04], [3.07, 3.84, 33.75], [-2.98, 6.87, 33.74], [-2.98, 6.86, 31.5], [3.04, 3.84, 31.38], [3.07, 3.77, 29.0], [-3.04, 6.87, 29.31]], "relaxed_positions_A": [[0.01, 6.28, 6.62], [2.49, 3.9, 6.81], [1.21, 2.5, 7.55], [3.81, 5.09, 7.73], [-2.33, 6.63, 8.42], [0.1, 3.77, 8.66], [0.1, 1.25, 9.21], [2.78, 4.21, 9.55], [-1.21, 7.57, 10.16], [1.19, 5.07, 10.45], [-2.87, 6.83, 11.04], [-0.18, 8.85, 11.48], [-0.2, 6.32, 11.78], [2.17, 4.34, 12.26], [1.16, 2.52, 12.78], [3.87, 5.05, 13.12], [-2.18, 6.87, 13.64], [0.2, 3.78, 14.16], [0.19, 1.25, 14.33], [2.89, 4.36, 14.88], [-1.18, 7.57, 15.41], [1.18, 5.04, 15.74], [-2.9, 6.89, 16.27], [-0.2, 8.84, 16.81], [-0.21, 6.31, 16.98], [2.17, 4.34, 17.51], [1.16, 2.52, 18.03], [3.87, 5.05, 18.36], [-2.18, 6.87, 18.89], [0.2, 3.78, 19.41], [0.19, 1.25, 19.58], [2.9, 4.36, 20.12], [-1.18, 7.57, 20.65], [1.18, 5.04, 20.98], [-2.9, 6.89, 21.51], [-0.17, 8.85, 22.02], [-0.24, 6.32, 22.26], [2.21, 4.34, 22.81], [1.1, 2.53, 23.23], [3.9, 5.06, 23.67], [-2.37, 6.77, 24.28], [0.17, 3.85, 24.56], [0.19, 1.33, 24.81], [2.98, 4.64, 25.61], [0.13, 8.08, 26.45], [1.19, 4.92, 26.17], [-1.52, 7.1, 27.03], [-4.3, 4.83, 27.09], [0.01, 1.22, 6.62], [-2.55, 3.9, 6.81], [1.21, 7.56, 7.55], [-1.23, 5.09, 7.73], [2.71, 6.63, 8.42], [0.1, 8.83, 8.66], [0.1, 6.31, 9.21], [-2.26, 4.21, 9.55], [-1.21, 2.51, 10.16], [-3.85, 5.07, 10.45], [2.17, 6.83, 11.04], [-0.18, 3.79, 11.48], [-0.2, 1.26, 11.78], [-2.87, 4.34, 12.26], [1.16, 7.58, 12.78], [-1.17, 5.05, 13.12], [2.86, 6.87, 13.64], [0.2, 8.84, 14.16], [0.19, 6.31, 14.33], [-2.15, 4.36, 14.88], [-1.18, 2.51, 15.41], [-3.86, 5.04, 15.74], [2.14, 6.89, 16.27], [-0.2, 3.78, 16.81], [-0.21, 1.25, 16.98], [-2.87, 4.34, 17.51], [1.16, 7.58, 18.03], [-1.17, 5.05, 18.36], [2.86, 6.87, 18.89], [0.2, 8.84, 19.41], [0.19, 6.31, 19.58], [-2.14, 4.36, 20.12], [-1.18, 2.51, 20.65], [-3.86, 5.04, 20.98], [2.14, 6.89, 21.51], [-0.18, 3.79, 22.01], [-0.23, 1.23, 22.22], [-2.84, 4.34, 22.79], [1.15, 7.58, 23.25], [-1.21, 5.15, 23.68], [2.91, 6.97, 24.11], [0.16, 8.82, 24.56], [0.33, 6.33, 24.9], [-1.97, 4.51, 25.63], [-1.28, 2.59, 25.83], [-3.2, 6.23, 26.19], [1.94, 7.06, 26.78], [0.55, 2.88, 26.86], [-1.98, 3.84, 45.21], [-0.97, 5.86, 45.24], [2.05, 6.88, 42.93], [-1.99, 3.84, 42.92], [-1.98, 3.84, 40.63], [-3.99, 4.85, 40.63], [-0.97, 5.86, 38.34], [-1.98, 3.84, 38.34], [-1.98, 3.84, 36.06], [0.04, 2.83, 36.06], [-0.97, 5.86, 33.75], [-1.97, 3.84, 33.76], [-1.97, 3.84, 31.45], [-0.92, 5.86, 31.42], [-1.05, 5.92, 29.03], [-1.88, 3.88, 29.21], [0.04, 7.88, 45.21], [-4.0, 4.85, 45.24], [-0.98, 5.87, 42.93], [0.03, 7.89, 42.92], [0.04, 7.89, 40.63], [3.06, 3.84, 40.63], [-3.99, 4.85, 38.34], [0.04, 7.89, 38.34], [0.04, 7.89, 36.06], [2.05, 6.87, 36.06], [-4.0, 4.84, 33.78], [0.03, 7.88, 33.75], [0.02, 7.9, 31.42], [-4.0, 4.83, 31.53], [-4.0, 4.87, 29.28], [0.11, 7.89, 29.02], [4.07, 5.86, 45.21], [0.04, 2.82, 45.24], [3.06, 3.84, 42.93], [4.06, 5.87, 42.92], [4.07, 5.86, 40.63], [2.05, 6.87, 40.63], [0.04, 2.83, 38.34], [4.07, 5.86, 38.34], [4.07, 5.86, 36.06], [-3.99, 4.85, 36.06], [0.04, 2.82, 33.77], [4.06, 5.87, 33.77], [4.06, 5.87, 31.48], [0.05, 2.86, 31.47], [0.03, 2.74, 29.11], [3.98, 5.81, 29.29], [1.05, 4.85, 45.21], [2.05, 6.87, 45.24], [0.03, 2.83, 42.93], [1.04, 4.85, 42.92], [1.04, 4.85, 40.63], [-0.97, 5.86, 40.63], [2.05, 6.87, 38.34], [1.04, 4.85, 38.34], [1.04, 4.85, 36.06], [3.06, 3.84, 36.06], [2.05, 6.89, 33.75], [1.05, 4.85, 33.78], [1.06, 4.85, 31.52], [2.02, 6.87, 31.43], [2.14, 6.96, 29.08], [1.06, 5.0, 28.34], [-2.99, 6.87, 45.21], [3.06, 3.84, 45.24], [-4.0, 4.85, 42.93], [-2.99, 6.88, 42.92], [-2.99, 6.87, 40.63], [0.04, 2.83, 40.63], [3.06, 3.84, 38.34], [-2.99, 6.87, 38.34], [-2.99, 6.87, 36.06], [-0.97, 5.86, 36.06], [3.07, 3.84, 33.76], [-2.98, 6.87, 33.78], [-2.98, 6.86, 31.52], [3.04, 3.84, 31.43], [3.07, 3.76, 28.99], [-3.04, 6.87, 29.35]], "largest_force_eV_per_A": 0.029}, "notes_on_the_results": {"warnings": ["HfZrO₄'s bare levels, and so the dipole, are those of its partly filled plane, and may be far from a real surface's. So may the line-up, where the crystals hardly bond.", "The joined cell has rearranged, moving an atom of Zr in HfZrO₄ by 1.5 Å, and another search could end elsewhere."]}, "run_times": ["structure search with the learned potential PET-MAD and D3 (176 atoms): 500 s on 16 vCPUs (AMD EPYC).", "r²SCAN+rVV10 potentials and edges of a bulk crystal in our DFT code, 2 runs (2 to 12 atoms): 4 to 9 s each on 16 vCPUs (AMD EPYC).", "HSE06 band edges of a bulk crystal in our DFT code, 2 runs (2 to 12 atoms): 6 to 15 s each on 16 vCPUs (AMD EPYC, Intel Xeon).", "r²SCAN+rVV10 relaxation of a slab in our DFT code, 5 runs (80 to 176 atoms): 44 to 245 s each on 16 vCPUs (AMD EPYC, Intel Xeon).", "r²SCAN+rVV10 single point of a slab in our DFT code, 5 runs (80 to 176 atoms): 54 to 370 s each on 16 vCPUs (AMD EPYC, Intel Xeon)."]}